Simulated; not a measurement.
{"material": "Fm-3m Na₂Te(110) on Pm-3m LaAlO₃(110)", "family": "junctions of semiconductors and insulators", "design": {"substrate": "LaAlO3 Pm-3m", "film": "Na2Te", "fit": 1}, "method": "One abrupt interface between two stoichiometric slabs in vacuum, at 0 K, with the film strained to the substrate. Indices are on the axes of each space group's standard setting. Each crystal was relaxed beforehand in r²SCAN+rVV10 in VASP. The learned potential PET-MAD ranked its faces and endings, and with D3 chose the arrangement, and but for magnetic metals and some other magnets set the film's thinning and inner displacements and each slab's far face, which DFT holds as they are. r²SCAN+rVV10 in our DFT code (PAW, 480 eV, dipole correction) relaxed up to 6 Å on each side of the interface, and the same atoms of each slab alone, for up to three pairs of endings. The values are those of the pair with the highest work of separation less the cost of its two cuts, which is the potential's less what the bare slabs gain in DFT. Band edges are those of the unstrained bulk crystals in HSE06, plus any spin–orbit shift from r²SCAN in VASP, lined up by the atoms' potentials in each slab's middle, and followed to the interface along any field there.", "check_against_measurements": {"summary": "The valence offsets were compared with published measurements on 103 pairs, whatever face was measured, and the conduction offsets on 40, many of them derived from measured gaps. They were 0.91 and 0.93 eV off (root mean square). Half of the valence offsets were within 0.38 eV, but 19 missed by over 1 eV, and the worst by 3.9 eV. Sorted afterwards, those with a face that is said to be made neutral by a partly filled plane, or with a warning of a field, did no better than predicting no change, and those with a gap of over 6 eV were about 1.2 eV off. The work and the dipole are unchecked. About a fifth of the library was added after this comparison: most of its magnets, ordered alloys and semimetals, every crystal of over 24 atoms, and those with Pr, Nd or a noble gas.", "properties": {"valence offset": {"bar": "missed, with a mean error in a change of 0.92 eV, against a bar of 0.35 and 1.76 for predicting no change", "least_change_taken_as_resolved": "0.95 eV"}, "conduction offset": {"bar": "missed, with a mean error in a change of 0.70 eV, against a bar of 0.35 and 1.42 for predicting no change", "least_change_taken_as_resolved": "0.95 eV"}}}, "known_limit": "Our DFT code often warns that a k-mesh, which is shifted off Γ, lacks the crystal's symmetry. For 107 bulk crystals with that warning, the HSE06 gaps were within 0.1 eV of VASP's. Its effect on the slabs is untested.", "warnings": ["Nothing tests how far the two crystals would react in time, or whether this interface could be grown. Other faces, endings or oxygen contents can give very different values."], "caution": "Some of these results are doubtful; see the notes after them.", "substrate": {"formula": "LaAlO3", "space_group": "Pm-3m", "lattice_lengths_A": [3.775, 3.775, 3.775], "face": "(110)", "cells_in_the_ending": 1, "outer_planes_before_relaxing": "O, LaAlO at 1.3 Å, O₂ at 2.7 Å (the cut goes through a plane of O₂, and leaves it partly filled, with O)", "on_the_relaxed_bare_face": "each element's outermost atom lies at a depth of 0.0 Å for O, 0.9 Å for La and 1.1 Å for Al", "hse06_gap_eV": 4.87, "r2scan_rvv10_gap_without_spin_orbit_coupling_eV": 4.0, "spin_orbit_coupling_included": true, "bare_ionisation_energy_eV": 7.39, "bare_electron_affinity_eV": 2.52}, "film": {"formula": "Na2Te", "space_group": "Fm-3m", "lattice_lengths_A": [7.223, 7.223, 7.223], "face": "(110)", "cells_in_the_ending": 1, "outer_planes_before_relaxing": "Na₂Te, Na₂Te at 2.6 Å", "on_the_relaxed_bare_face": "each element's outermost atom lies at a depth of 0.0 Å for Te and 0.1 Å for Na", "note": "The lattice lengths are the unstrained crystal's, and the bare levels the strained film's.", "hse06_gap_eV": 2.72, "r2scan_rvv10_gap_without_spin_orbit_coupling_eV": 2.66, "spin_orbit_coupling_included": true, "bare_ionisation_energy_eV": 5.19, "bare_electron_affinity_eV": 2.47}, "fit": "1 cell of Na₂Te(110) on 2 of LaAlO₃(110), with [1-10] along [1-10], in 40.3 Å² and 94 atoms; the film is strained by +4.5% and +4.5% in the plane and −3.0% along its normal", "values": {"valence_offset_eV": 1.78, "conduction_offset_eV": -0.37, "work_of_separation_J_per_m2": 0.9, "shortest_distance_across_A": 2.22, "interface_dipole_eV": -0.43, "alignment": "straddling (type I), with the lower conduction edge in Na₂Te and the higher valence edge in Na₂Te"}, "standard_errors": {}, "definitions": {"valence_offset_eV": "The film's valence edge less the substrate's.", "conduction_offset_eV": "The film's conduction edge less the substrate's.", "work_of_separation_J_per_m2": "The energy to part the interface into two relaxed slabs, with the film still strained.", "shortest_distance_across_A": "The shortest distance between an atom of the substrate and one of the film.", "interface_dipole_eV": "How far joining raises the film's levels against the substrate's, from where a common vacuum level puts them."}, "search": ["the learned potential PET-MAD, with D3's dispersion, relaxed 32 placings, and has a work of separation of 0.96 J/m² for this one", "LaAlO₃ ends, before relaxing and in one cell of its face, in O, LaAlO at 1.3 Å, O₂ at 2.7 Å (the cut goes through a plane of O₂, and leaves it partly filled, with O)", "Na₂Te ends, before relaxing and in one cell of its face, in Na₂Te, Na₂Te at 2.6 Å"], "other_endings": [], "bonding": "shortest distance across 2.22 Å (Na–O, the film's atom first); contacts within 1.17 times their covalent radii and 0.7 Å of both atoms' shortest: Na–O 5.0 per nm² at 2.22 Å, Te–La 2.5 per nm² at 3.33 Å", "structure": {"cell_A": [[0.0, 5.338, 0.0], [-7.55, 0.0, 0.0], [0.0, 0.0, 51.2]], "symbols": "O La Al O O O La Al O O O La Al O O O La Al O O O La Al O O O La Al O O O La Al O O O La Al O O O La Al O O O La Al O O O La Al O O O La Al O O O La Al O O O La Al O O Na Na Te Na Na Te Na Na Te Na Na Te Na Na Te Na Na Te Na Na Te Na Na Te", "substrate_atoms": 70, "positions_from_the_learned_potential_A": [[-1.89, 4.32, 6.88], [-3.77, 5.28, 7.85], [-1.89, 2.82, 7.96], [-3.77, 2.53, 7.78], [-1.89, 1.28, 9.09], [-1.89, 3.9, 9.41], [-3.78, 2.65, 10.59], [-1.89, 0.0, 10.57], [-3.77, 0.02, 10.57], [-1.89, 4.06, 11.98], [-1.89, 1.38, 11.86], [-3.77, 0.0, 13.24], [-1.89, 2.67, 13.24], [-3.77, 2.67, 13.24], [-1.89, 1.33, 14.58], [-1.89, 4.0, 14.58], [-3.77, 2.67, 15.91], [-1.89, 0.0, 15.91], [-3.77, 0.0, 15.91], [-1.89, 4.0, 17.25], [-1.89, 1.33, 17.25], [-3.77, 0.0, 18.58], [-1.89, 2.67, 18.58], [-3.77, 2.67, 18.58], [-1.85, 1.38, 19.98], [-1.92, 4.06, 19.86], [-3.78, 2.65, 21.18], [-1.88, 5.33, 21.26], [-3.78, 0.11, 21.25], [-2.01, 3.88, 22.41], [-1.82, 1.22, 22.78], [-3.78, 5.27, 23.89], [-1.9, 2.79, 23.84], [-3.77, 2.42, 24.02], [-1.95, 4.21, 24.99], [-5.66, 4.32, 6.88], [-7.55, 5.28, 7.85], [-5.66, 2.82, 7.96], [-7.55, 2.53, 7.78], [-5.66, 1.28, 9.09], [-5.66, 3.9, 9.41], [-0.0, 2.65, 10.59], [-5.66, 0.0, 10.57], [-7.55, 0.02, 10.57], [-5.66, 4.06, 11.98], [-5.66, 1.38, 11.86], [0.0, 0.0, 13.24], [-5.66, 2.67, 13.24], [0.0, 2.67, 13.24], [-5.66, 1.33, 14.58], [-5.66, 4.0, 14.58], [0.0, 2.67, 15.91], [-5.66, 0.0, 15.91], [0.0, 0.0, 15.91], [-5.66, 4.0, 17.25], [-5.66, 1.33, 17.25], [0.0, 0.0, 18.58], [-5.66, 2.67, 18.58], [0.0, 2.67, 18.58], [-5.7, 1.39, 19.98], [-5.63, 4.07, 19.85], [-0.0, 2.66, 21.26], [-5.67, 5.33, 21.26], [-7.55, 5.26, 21.27], [-5.54, 3.88, 22.41], [-5.73, 1.22, 22.78], [-0.0, 5.27, 24.12], [-5.64, 2.79, 23.84], [-7.55, 2.72, 23.86], [-5.6, 4.21, 24.99], [-2.16, 1.21, 44.26], [-5.41, 1.21, 44.26], [-3.79, 3.88, 44.32], [-5.71, 3.87, 41.91], [-1.86, 3.87, 41.92], [-0.01, 1.21, 42.0], [-1.93, 1.2, 39.46], [-5.63, 1.2, 39.46], [-3.78, 3.87, 39.46], [-5.7, 3.87, 36.98], [-1.85, 3.87, 36.98], [-0.0, 1.2, 36.98], [-1.93, 1.2, 34.51], [-5.63, 1.2, 34.5], [-3.78, 3.87, 34.5], [-5.7, 3.87, 32.03], [-1.85, 3.87, 32.03], [-0.0, 1.2, 32.03], [-1.97, 1.2, 29.57], [-5.6, 1.2, 29.57], [-3.78, 3.88, 29.55], [-5.82, 3.87, 27.17], [-1.75, 3.88, 27.18], [-0.01, 1.23, 27.19]], "relaxed_positions_A": [[-1.89, 4.32, 6.88], [-3.77, 5.28, 7.85], [-1.89, 2.82, 7.96], [-3.77, 2.53, 7.78], [-1.89, 1.28, 9.09], [-1.89, 3.9, 9.41], [-3.78, 2.65, 10.59], [-1.89, 0.0, 10.57], [-3.77, 0.02, 10.57], [-1.89, 4.06, 11.98], [-1.89, 1.38, 11.86], [-3.77, 0.0, 13.24], [-1.89, 2.67, 13.24], [-3.77, 2.67, 13.24], [-1.89, 1.33, 14.58], [-1.89, 4.0, 14.58], [-3.77, 2.67, 15.91], [-1.89, 0.0, 15.91], [-3.77, 0.0, 15.91], [-1.89, 4.0, 17.25], [-1.89, 1.33, 17.25], [-3.77, 0.0, 18.58], [-1.89, 2.67, 18.58], [-3.77, 2.67, 18.58], [-1.85, 1.39, 19.99], [-1.92, 4.07, 19.85], [-3.78, 2.65, 21.2], [-1.88, 5.33, 21.27], [-3.78, 0.12, 21.26], [-2.01, 3.88, 22.42], [-1.82, 1.23, 22.79], [-3.77, 5.28, 23.92], [-1.9, 2.8, 23.85], [-3.78, 2.42, 24.01], [-1.95, 4.21, 25.0], [-5.66, 4.32, 6.88], [-7.55, 5.28, 7.85], [-5.66, 2.82, 7.96], [-7.55, 2.53, 7.78], [-5.66, 1.28, 9.09], [-5.66, 3.9, 9.41], [-0.0, 2.65, 10.59], [-5.66, 0.0, 10.57], [-7.55, 0.02, 10.57], [-5.66, 4.06, 11.98], [-5.66, 1.38, 11.86], [0.0, 0.0, 13.24], [-5.66, 2.67, 13.24], [0.0, 2.67, 13.24], [-5.66, 1.33, 14.58], [-5.66, 4.0, 14.58], [0.0, 2.67, 15.91], [-5.66, 0.0, 15.91], [0.0, 0.0, 15.91], [-5.66, 4.0, 17.25], [-5.66, 1.33, 17.25], [0.0, 0.0, 18.58], [-5.66, 2.67, 18.58], [0.0, 2.67, 18.58], [-5.7, 1.39, 19.99], [-5.63, 4.07, 19.85], [-0.0, 2.65, 21.28], [-5.67, 5.33, 21.27], [-7.55, 5.26, 21.27], [-5.54, 3.88, 22.42], [-5.73, 1.23, 22.79], [-0.0, 5.28, 24.13], [-5.65, 2.8, 23.85], [-7.55, 2.72, 23.86], [-5.6, 4.21, 25.0], [-2.17, 1.21, 44.31], [-5.42, 1.21, 44.31], [-3.79, 3.88, 44.37], [-5.71, 3.88, 41.97], [-1.86, 3.88, 41.98], [-0.01, 1.21, 42.05], [-1.93, 1.21, 39.52], [-5.63, 1.21, 39.52], [-3.78, 3.88, 39.52], [-5.7, 3.88, 37.04], [-1.85, 3.88, 37.04], [-0.0, 1.21, 37.04], [-1.93, 1.21, 34.56], [-5.63, 1.21, 34.56], [-3.78, 3.88, 34.56], [-5.7, 3.88, 32.08], [-1.85, 3.88, 32.08], [-0.0, 1.21, 32.08], [-1.95, 1.2, 29.61], [-5.61, 1.2, 29.61], [-3.78, 3.88, 29.57], [-5.8, 3.87, 27.18], [-1.76, 3.87, 27.18], [-0.0, 1.24, 27.2]], "largest_force_eV_per_A": 0.05}, "notes_on_the_results": {"warnings": ["LaAlO₃'s bare levels, and so the dipole, are those of its partly filled plane, and may be far from a real surface's. So may the line-up, where the crystals hardly bond."]}, "run_times": ["structure search with the learned potential PET-MAD and D3 (94 atoms): 224 s on 16 vCPUs (AMD EPYC).", "r²SCAN+rVV10 potentials and edges of a bulk crystal in our DFT code, 2 runs (3 to 5 atoms): 4 to 5 s each on 16 vCPUs (AMD EPYC).", "HSE06 band edges of a bulk crystal in our DFT code, 2 runs (3 to 5 atoms): 5 to 6 s each on 16 vCPUs (AMD EPYC).", "r²SCAN+rVV10 relaxation of a slab in our DFT code, 3 runs (24 to 94 atoms): 18 to 119 s each on 16 vCPUs (Intel Xeon).", "r²SCAN+rVV10 single point of a slab in our DFT code, 3 runs (24 to 94 atoms): 28 to 103 s each on 16 vCPUs (Intel Xeon)."]}